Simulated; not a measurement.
{"title": "Ordered monolayers of R–SO₃H (R = dodecyl) on bare Cu(111)", "method": "Plane-wave PAW DFT in VASP 6.6.1, at 0 K with no vibrations. rev-vdW-DF2 relaxed the structures, and r²SCAN+rVV10, optB88-vdW and BEEF-vdW are single points on those. The three vdW-DFs use VASP's recommended PAW datasets at 500 eV, and r²SCAN+rVV10 harder ones at 600 eV. The single points have real-space projectors, a dipole correction and on a metal a finer mesh of k-points than the relaxations. Smearing is Gaussian, of 0.15 eV on a metal and otherwise 0.03, and energies are extrapolated to none. At each density, rigid molecules with extended chains were packed from random starts, the learned potential PET-MAD-S with D3 relaxed and varied the best of those, and DFT relaxed the lowest few. The free molecule is the lowest of up to four conformers, with its chain extended.", "known_errors": "This kind of calculation missed our marks against measured monolayers, each of which was compared at its measured density, or else at the one with the lowest energy per molecule. For 33 layers the change of work function was off by 0.5 to 0.6 eV (69 to 87%, by the functional), mostly too negative, which is about as poor as guessing one value. Only 8 of those were measured from a clean face, and there rev-vdW-DF2 was off by 0.4 eV (56%). The tilts of 22 were off by 23° (109%), mostly too large. The thicknesses of 13 were off by 18%, and the densities of 18 by 19%, both mostly too small. The energies are unchecked. A second, harder search of 55 random layers found a packing over 0.1 eV lower for 3 of them, by up to 0.3 eV (16%). It moved their changes of work function, which depend strongly on the packing, by about 0.14 eV (12%) on average, and by up to 1.6 eV. Finer k-points moved 16 layers' energies by at most 0.02 eV (0.3% on average). The layer is a perfect crystal with at most three molecules in its cell, on a flat face. So small a cell can space the heads unevenly, which overstates a layer's crowding. A real layer has disordered chains, domains and pinholes, and may rebuild the face, as thiolates do on Cu, Ag and Au by binding adatoms. The search started from the stated form of the head, with acidic protons free to move, so another form may be lower. No barrier to forming the layer, or to its falling apart, was calculated. The energies leave out the entropy that a gas loses on binding, and any solvent, so they don't by themselves say which density forms. ", "face": {"name": "bare Cu(111)", "made": "The slab was cut from the bulk crystal, with 4 atomic layers. The lowest 2 are held at the bulk's places. It keeps the lattice constants of r²SCAN+rVV10, and was relaxed again in each layer's own cell."}, "molecule": {"formula": "C₁₂H₂₆O₃S", "smiles": "OS(=O)(=O)CCCCCCCCCCCC", "R": "dodecyl"}, "equation": "R–SO₃H → RSO₃* + ½ H₂", "notation": "* marks what is on the face, and a negative energy is downhill from the clean face and the gas. A tilt is from the face's normal, and the thickness runs from the clean face's highest atom to each molecule's highest, both other than H, and is averaged over the cell's molecules. The change of work function is that of the vacuum level over the face, against that under the slab.", "layers": [{"molecules_per_nm²": 5.21, "area_per_molecule_Å²": 19.2, "molecules_in_the_cell": 2, "k_points": "5×10", "energy_of_the_equation_per_molecule_eV": {"rev-vdW-DF2": -1.84, "r²SCAN+rVV10": -2.19, "optB88-vdW": -2.41, "BEEF-vdW": -1.13}, "energy_per_area_in_rev-vdW-DF2_eV_per_nm²": -9.6, "change_of_work_function_eV": {"rev-vdW-DF2": -0.56, "r²SCAN+rVV10": -0.58, "BEEF-vdW": -0.37}, "work_function_of_the_clean_slab_eV": {"rev-vdW-DF2": 5.07, "r²SCAN+rVV10": 4.95, "optB88-vdW": 5.09, "BEEF-vdW": 4.99}, "tilt_of_each_tail_degrees": [29, 29], "thickness_Å": 16.4, "gauche_bonds_within_the_cell's_tails": 0, "each_molecule's_bonds_to_the_face_Å": ["O–Cu 1.98, O–Cu 2.04", "O–Cu 2.05, O–Cu 2.11, O–Cu 2.26"], "packings_relaxed_with_the_potential": 80, "DFT's_other_packings_above_it_eV_per_molecule": [0.0, 0.2]}, {"molecules_per_nm²": 4.55, "area_per_molecule_Å²": 22.0, "molecules_in_the_cell": 1, "k_points": "9×9", "energy_of_the_equation_per_molecule_eV": {"rev-vdW-DF2": -1.91, "r²SCAN+rVV10": -2.23, "optB88-vdW": -2.48, "BEEF-vdW": -1.4}, "energy_per_area_in_rev-vdW-DF2_eV_per_nm²": -8.7, "change_of_work_function_eV": {"rev-vdW-DF2": -1.45, "r²SCAN+rVV10": -1.5, "BEEF-vdW": -1.26}, "work_function_of_the_clean_slab_eV": {"rev-vdW-DF2": 5.08, "r²SCAN+rVV10": 4.96, "optB88-vdW": 5.09, "BEEF-vdW": 4.98}, "tilt_of_each_tail_degrees": [38], "thickness_Å": 15.0, "gauche_bonds_within_the_cell's_tails": 0, "each_molecule's_bonds_to_the_face_Å": ["O–Cu 2.10, O–Cu 2.17, O–Cu 2.28"], "packings_relaxed_with_the_potential": 80, "DFT's_other_packings_above_it_eV_per_molecule": [0.04]}, {"molecules_per_nm²": 3.64, "area_per_molecule_Å²": 27.4, "molecules_in_the_cell": 1, "k_points": "7×10", "energy_of_the_equation_per_molecule_eV": {"rev-vdW-DF2": -1.82, "r²SCAN+rVV10": -2.18, "optB88-vdW": -2.36, "BEEF-vdW": -1.22}, "energy_per_area_in_rev-vdW-DF2_eV_per_nm²": -6.6, "change_of_work_function_eV": {"rev-vdW-DF2": -0.35, "r²SCAN+rVV10": -0.39, "BEEF-vdW": -0.2}, "work_function_of_the_clean_slab_eV": {"rev-vdW-DF2": 5.07, "r²SCAN+rVV10": 4.95, "optB88-vdW": 5.08, "BEEF-vdW": 4.99}, "tilt_of_each_tail_degrees": [52], "thickness_Å": 12.4, "gauche_bonds_within_the_cell's_tails": 0, "each_molecule's_bonds_to_the_face_Å": ["O–Cu 2.06, O–Cu 2.11, O–Cu 2.32"], "packings_relaxed_with_the_potential": 80, "DFT's_other_packings_above_it_eV_per_molecule": [0.0, 0.01]}], "between_the_densities": {"molecules_per_nm²_with_the_lowest_energy_per_molecule": {"rev-vdW-DF2": 4.55, "r²SCAN+rVV10": 4.55, "optB88-vdW": 4.55, "BEEF-vdW": 4.55}, "one_density_is_within_0.05_eV_of_the_lowest_in_every_method": true, "energy_of_each_added_molecule_eV": {"from 3.64 to 4.55 per nm²": {"rev-vdW-DF2": -2.3, "r²SCAN+rVV10": -2.4, "optB88-vdW": -2.9, "BEEF-vdW": -2.1}, "from 4.55 to 5.21 per nm²": {"rev-vdW-DF2": -1.4, "r²SCAN+rVV10": -1.9, "optB88-vdW": -2.0, "BEEF-vdW": 0.7}}, "note": "An added molecule's energy is a small difference between two layers, which magnifies their errors several times."}, "structure_of_one_layer": {"molecules_per_nm²": 4.55, "cell_Å": [[5.035, 0.0, 0.0], [2.518, 4.36, 0.0], [0.0, 0.0, 42.0]], "atoms_Å": ["Cu 3.78 3.63 1.00 held", "Cu 5.04 2.91 3.06 held", "Cu 6.30 2.18 5.11", "Cu 2.56 1.44 7.14", "Cu 2.52 1.45 1.00 held", "Cu 3.78 0.73 3.06 held", "Cu 5.03 -0.00 5.16", "Cu 3.75 3.66 7.25", "Cu 6.29 3.63 1.00 held", "Cu 2.52 2.91 3.06 held", "Cu 3.78 2.19 5.13", "Cu 5.05 1.45 7.17", "Cu 5.04 1.45 1.00 held", "Cu 1.26 0.73 3.06 held", "Cu 2.51 -0.01 5.14", "Cu 6.29 3.63 7.23", "O 5.75 2.34 9.02", "S 4.52 2.56 9.89", "O 3.77 1.33 10.08", "O 3.72 3.68 9.35", "C 5.16 3.10 11.47", "C 6.05 2.04 12.12", "C 6.60 2.54 13.46", "C 7.54 1.55 14.13", "C 8.09 2.04 15.47", "C 9.04 1.06 16.15", "C 9.59 1.56 17.48", "C 10.54 0.57 18.16", "C 11.07 1.07 19.51", "C 12.01 0.09 20.20", "C 12.53 0.59 21.55", "C 13.47 -0.41 22.23", "H 5.70 4.03 11.26", "H 4.26 3.33 12.07", "H 6.87 1.79 11.43", "H 5.47 1.11 12.28", "H 5.76 2.78 14.15", "H 7.14 3.50 13.30", "H 7.01 0.59 14.29", "H 8.38 1.31 13.45", "H 7.25 2.27 16.15", "H 8.62 3.01 15.31", "H 9.89 0.83 15.46", "H 8.52 0.09 16.30", "H 8.74 1.78 18.16", "H 10.11 2.52 17.33", "H 10.02 -0.39 18.31", "H 11.39 0.35 17.49", "H 10.22 1.30 20.18", "H 11.59 2.04 19.36", "H 11.49 -0.88 20.34", "H 12.87 -0.13 19.53", "H 13.06 1.55 21.40", "H 11.68 0.80 22.21", "H 14.34 -0.64 21.59", "H 13.85 -0.02 23.19", "H 12.95 -1.36 22.44"]}, "run_times": ["rev-vdW-DF2 relaxation of a molecule in VASP, with the learned potential PET-MAD-S choosing the steps, 3 runs (42 atoms): 428 to 532 s each on 32 vCPUs (AMD EPYC, Intel Xeon).", "single points of a molecule in VASP, in rev-vdW-DF2, optB88-vdW, BEEF-vdW (42 atoms): 502 s on 32 vCPUs (AMD EPYC).", "single points of a molecule in VASP, in r²SCAN+rVV10 (42 atoms): 347 s on 32 vCPUs (AMD EPYC).", "rev-vdW-DF2 relaxation of a molecule in VASP, with the learned potential PET-MAD-S choosing the steps (2 atoms): 160 s on 8 vCPUs (AMD EPYC).", "single points of a molecule in VASP, in rev-vdW-DF2, optB88-vdW, BEEF-vdW (2 atoms): 206 s on 8 vCPUs (AMD EPYC).", "single points of a molecule in VASP, in r²SCAN+rVV10 (2 atoms): 183 s on 8 vCPUs (AMD EPYC).", "search over packings with the learned potential PET-MAD-S and D3 (110 atoms): 582 s on 32 vCPUs (Intel Xeon).", "rev-vdW-DF2 relaxation in VASP, with the learned potential PET-MAD-S choosing the steps, 11 runs (57 to 110 atoms): 1,106 to 12,819 s each on 32 vCPUs (AMD EPYC, Intel Xeon).", "rev-vdW-DF2 relaxation in VASP, with the learned potential PET-MAD-S choosing the steps, 7 runs (16 to 28 atoms): 487 to 1,316 s each on 16 vCPUs (AMD EPYC).", "single points in VASP, in rev-vdW-DF2, optB88-vdW, BEEF-vdW, 4 runs (57 to 110 atoms): 1,304 to 4,152 s each on 32 vCPUs (AMD EPYC, Intel Xeon).", "single points in VASP, in r²SCAN+rVV10, 6 runs (16 to 110 atoms): 1,221 to 4,064 s each on 32 vCPUs (AMD EPYC).", "single points in VASP, in rev-vdW-DF2, with spin, 3 runs (57 to 110 atoms): 656 to 1,246 s each on 32 vCPUs (AMD EPYC, Intel Xeon).", "single points in VASP, in rev-vdW-DF2, optB88-vdW, BEEF-vdW, 4 runs (16 to 28 atoms): 1,623 to 3,507 s each on 16 vCPUs (AMD EPYC, Intel Xeon).", "search over packings with the learned potential PET-MAD-S and D3, 2 runs (57 to 61 atoms): 296 to 371 s each on 16 vCPUs (AMD EPYC)."]}